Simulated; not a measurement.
{"series": "Pairs of a vacancy of O with a defect on a site of Hf in zircon-type HfSiO4, at the charge -2", "what_changes": "the partner", "about": "These values are gathered from the members' own records, and the series may have further members that aren't given here. A pair of members is compared in the methods that have both. The methods disagree on it if two put it in opposite orders, each by more than any stated margin, and it's otherwise too close to tell if one is within that margin. Signs are counted likewise. A percentage is null where the mean size is within the margin. Agreement between methods doesn't show that they're right.", "quantities": [{"quantity": "the relaxation volume with the Fermi level tied to the valence band's edge, in Å³", "methods_and_checks": ["Plane-wave PAW DFT, from supercells' stresses, with each method on its own lattice. Against measurements, and as a share of their mean size, HSE06 missed the volumes of 12 dopants in Si, Ge, GaAs and diamond by 20% on average, the pressure shifts of 16 levels in Si, Ge, GaAs and InP by 19%, and the traceless dipoles of 6 defects in Si and diamond by 26%, with every clear sign right. Most of those levels' shifts are largely the band's own. No other host was checked, and so no oxide or nitride."], "members": [{"member": "La on a site of Hf", "HSE06": 14.3, "DD-r²SCAN": 14.3, "r²SCAN": 14.4}, {"member": "Y on a site of Hf", "note": "In the search this pair lay above its separated parts at every Fermi level, so it isn't bound, and would last only while they can't move.", "HSE06": 7.0, "DD-r²SCAN": 7.1, "r²SCAN": 7.1}, {"member": "a vacancy of Hf", "HSE06": 9.8, "DD-r²SCAN": 8.9, "r²SCAN": 8.9}], "agreement": {"margin": 0.7, "all methods": {"on_each_member's_sign": {"agree": 3, "disagree": 0}, "on_each_pair's_order": {"agree": 3, "disagree": 0}}, "DD-r²SCAN against HSE06": {"on_each_member's_sign": {"agree": 3, "disagree": 0}, "on_each_pair's_order": {"agree": 3, "disagree": 0}, "mean_difference": -0.267, "mean_absolute_difference_as_percent_of_the_mean_size": 3.2, "mean_absolute_difference_in_changes_between_members_as_percent_of_their_mean_size": 13.7}, "r²SCAN against HSE06": {"on_each_member's_sign": {"agree": 3, "disagree": 0}, "on_each_pair's_order": {"agree": 3, "disagree": 0}, "mean_difference": -0.233, "mean_absolute_difference_as_percent_of_the_mean_size": 3.5, "mean_absolute_difference_in_changes_between_members_as_percent_of_their_mean_size": 13.7}}}]}